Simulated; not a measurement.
{"series": "Local modes of F_O–H_i(-2) across hosts", "what_changes": "the host", "about": "These values are gathered from the members' own records, and the series may have further members that aren't given here. A pair of members is compared in the methods that have both. The methods disagree on it if two put it in opposite orders, each by more than any stated margin, and it's otherwise too close to tell if one is within that margin. Signs are counted likewise. A percentage is null where the mean size is within the margin. Agreement between methods doesn't show that they're right.", "quantities": [{"quantity": "the harmonic wavenumber of the highest local vibrational mode of the defect's light atoms and their neighbours, in cm⁻¹", "methods_and_checks": ["Plane-wave PAW DFT in VASP, by finite displacements, in cells of 64 to 224 sites. Each method relaxes the defect itself, on one fixed lattice. A mode counts as local only outside the host's phonon bands, so a defect with none may still vibrate faster than one whose mode lies in a gap between them. Another method's value is for the mode that is highest in r²SCAN, though it may not be that method's own highest. It's r²SCAN's value times their ratio, which may be from a smaller cell or fewer k-points. A small v is a vacancy. For modes of H, r²SCAN passed a check against 43 measured lines, mostly stretches, in Si, Ge, III–V and II–VI compounds and oxides. Taking the anharmonic fundamental where one is given, it was 3.3% off on average and 12% at worst, and its changes between defects in one host were 15% off, with the right sign in all 61 that were over 3%. Ten of those stretches have only a harmonic value, which was 5% too high on average. With the same anharmonic shifts, HSE06 was about 4% off (mostly too high), PBEsol 6% (mostly too low) and RPBE 3%."], "members": [{"member": "Hf₀.₅Zr₀.₅O₂ in hafnia's polar orthorhombic form, with Hf and Zr in alternate (001) planes", "note": "In r²SCAN it lies 118% above the host's phonon bands. The light atom with the largest share is H (99%), which is nearest to Zr at 1.92 Å and Hf at 2.04 Å.", "r²SCAN": 1707.0, "HSE06": 1701.0, "PBEsol": 1666.0, "RPBE": 1699.0}, {"member": "monoclinic HfO₂", "note": "In r²SCAN it lies 110% above the host's phonon bands. The light atom with the largest share is H (99%), which is nearest to Hf at 1.92 Å and Hf at 2.01 Å.", "r²SCAN": 1724.0, "HSE06": 1702.0, "PBEsol": 1690.0, "RPBE": 1723.0}, {"member": "orthorhombic Si₂N₂O", "note": "In r²SCAN it lies 48% above the host's phonon bands. The light atom with the largest share is H (97%), which is nearest to Si at 1.56 Å. Its form may be metastable in r²SCAN.", "r²SCAN": 1792.0, "HSE06": 1802.0, "PBEsol": 1691.0, "RPBE": 1783.0}, {"member": "polar orthorhombic HfO₂", "note": "In r²SCAN it lies 120% above the host's phonon bands. The light atom with the largest share is H (99%), which is nearest to Hf at 1.91 Å and Hf at 2.02 Å.", "r²SCAN": 1731.0, "HSE06": 1717.0, "PBEsol": 1687.0, "RPBE": 1724.0}, {"member": "wurtzite BeO", "note": "In r²SCAN it lies 89% above the host's phonon bands. The light atom with the largest share is H (97%), which is nearest to Be at 1.40 Å and Be at 1.40 Å.", "r²SCAN": 2060.0, "HSE06": 2063.0, "PBEsol": 2017.0, "RPBE": 2044.0}, {"member": "α-Al₂O₃", "note": "In r²SCAN it lies 188% above the host's phonon bands. The light atom with the largest share is H (98%), which is nearest to Al at 1.54 Å and Al at 1.62 Å.", "r²SCAN": 2524.0, "HSE06": 2512.0, "PBEsol": 2381.0, "RPBE": 2421.0}], "agreement": {"margin": 10.0, "all methods": {"on_each_member's_sign": {"agree": 6, "disagree": 0}, "on_each_pair's_order": {"agree": 11, "disagree": 0, "too_close_to_tell": 4}}, "HSE06 against r²SCAN": {"on_each_member's_sign": {"agree": 6, "disagree": 0}, "on_each_pair's_order": {"agree": 13, "disagree": 0, "too_close_to_tell": 2}, "mean_difference": -6.83, "mean_absolute_difference_as_percent_of_the_mean_size": 0.6, "mean_absolute_difference_in_changes_between_members_as_percent_of_their_mean_size": 4.2}, "PBEsol against r²SCAN": {"on_each_member's_sign": {"agree": 6, "disagree": 0}, "on_each_pair's_order": {"agree": 12, "disagree": 0, "too_close_to_tell": 3}, "mean_difference": -67.7, "mean_absolute_difference_as_percent_of_the_mean_size": 3.5, "mean_absolute_difference_in_changes_between_members_as_percent_of_their_mean_size": 14.1}, "RPBE against r²SCAN": {"on_each_member's_sign": {"agree": 6, "disagree": 0}, "on_each_pair's_order": {"agree": 14, "disagree": 0, "too_close_to_tell": 1}, "mean_difference": -24.0, "mean_absolute_difference_as_percent_of_the_mean_size": 1.2, "mean_absolute_difference_in_changes_between_members_as_percent_of_their_mean_size": 10.4}}}]}